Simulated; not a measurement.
{"material": "P6₃/mmc InSe(0001) on I-42d CdGeAs₂(110)", "family": "junctions of semiconductors and insulators", "design": {"substrate": "CdGeAs2", "film": "InSe", "fit": 1}, "method": "One abrupt interface between two stoichiometric slabs in vacuum, at 0 K, with the film strained to the substrate. Indices are on the axes of each space group's standard setting. Each crystal was relaxed beforehand in r²SCAN+rVV10 in VASP. The learned potential PET-MAD ranked its faces and endings, and with D3 chose the arrangement, and but for magnetic metals and some other magnets set the film's thinning and inner displacements and each slab's far face, which DFT holds as they are. r²SCAN+rVV10 in our DFT code (PAW, 480 eV, dipole correction) relaxed up to 6 Å on each side of the interface, and the same atoms of each slab alone, for up to three pairs of endings. The values are those of the pair with the highest work of separation less the cost of its two cuts, which is the potential's less what the bare slabs gain in DFT. Band edges are those of the unstrained bulk crystals in HSE06, plus any spin–orbit shift from r²SCAN in VASP, lined up by the atoms' potentials in each slab's middle, and followed to the interface along any field there.", "check_against_measurements": {"summary": "The valence offsets were compared with published measurements on 103 pairs, whatever face was measured, and the conduction offsets on 40, many of them derived from measured gaps. They were 0.91 and 0.93 eV off (root mean square). Half of the valence offsets were within 0.38 eV, but 19 missed by over 1 eV, and the worst by 3.9 eV. Sorted afterwards, those with a face that is said to be made neutral by a partly filled plane, or with a warning of a field, did no better than predicting no change, and those with a gap of over 6 eV were about 1.2 eV off. The work and the dipole are unchecked. About a fifth of the library was added after this comparison: most of its magnets, ordered alloys and semimetals, every crystal of over 24 atoms, and those with Pr, Nd or a noble gas.", "properties": {"valence offset": {"bar": "missed, with a mean error in a change of 0.92 eV, against a bar of 0.35 and 1.76 for predicting no change", "least_change_taken_as_resolved": "0.95 eV"}, "conduction offset": {"bar": "missed, with a mean error in a change of 0.70 eV, against a bar of 0.35 and 1.42 for predicting no change", "least_change_taken_as_resolved": "0.95 eV"}}}, "known_limit": "Our DFT code often warns that a k-mesh, which is shifted off Γ, lacks the crystal's symmetry. For 107 bulk crystals with that warning, the HSE06 gaps were within 0.1 eV of VASP's. Its effect on the slabs is untested.", "warnings": ["Nothing tests how far the two crystals would react in time, or whether this interface could be grown. Other faces, endings or oxygen contents can give very different values."], "substrate": {"formula": "CdGeAs2", "space_group": "I-42d", "lattice_lengths_A": [5.96, 5.96, 11.266], "face": "(110)", "cells_in_the_ending": 1, "outer_planes_before_relaxing": "CdGeAs₂, CdGeAs₂ at 2.2 Å", "on_the_relaxed_bare_face": "each element's outermost atom lies at a depth of 0.0 Å for As, 0.9 Å for Cd and 1.0 Å for Ge", "hse06_gap_eV": 0.45, "r2scan_rvv10_gap_without_spin_orbit_coupling_eV": 0.15, "spin_orbit_coupling_included": true, "bare_ionisation_energy_eV": 5.08, "bare_electron_affinity_eV": 4.63}, "film": {"formula": "InSe", "space_group": "P6_3/mmc", "lattice_lengths_A": [4.026, 4.026, 16.911], "face": "(0001)", "cells_in_the_ending": 1, "outer_planes_before_relaxing": "Se, In at 1.3 Å", "on_the_relaxed_bare_face": "each element's outermost atom lies at a depth of 0.0 Å for Se and 1.3 Å for In", "note": "The lattice lengths are the unstrained crystal's, and the bare levels the strained film's.", "hse06_gap_eV": 1.12, "r2scan_rvv10_gap_without_spin_orbit_coupling_eV": 0.81, "spin_orbit_coupling_included": true, "bare_ionisation_energy_eV": 5.66, "bare_electron_affinity_eV": 4.53}, "fit": "7 cells of InSe(0001) on 2 of CdGeAs₂(110), with [1-100] along [1-11], in 95.0 Å² and 172 atoms; the film is strained by +1.4% and −4.7% in the plane and +1.1% along its normal", "values": {"valence_offset_eV": -0.59, "conduction_offset_eV": 0.08, "work_of_separation_J_per_m2": 0.21, "shortest_distance_across_A": 3.42, "interface_dipole_eV": -0.01, "alignment": "between types I and II, as the two conduction edges are nearly level"}, "standard_errors": {}, "definitions": {"valence_offset_eV": "The film's valence edge less the substrate's.", "conduction_offset_eV": "The film's conduction edge less the substrate's.", "work_of_separation_J_per_m2": "The energy to part the interface into two relaxed slabs, with the film still strained.", "shortest_distance_across_A": "The shortest distance between an atom of the substrate and one of the film.", "interface_dipole_eV": "How far joining raises the film's levels against the substrate's, from where a common vacuum level puts them."}, "search": ["the learned potential PET-MAD, with D3's dispersion, relaxed 32 placings, and has a work of separation of 0.23 J/m² for this one", "CdGeAs₂ ends, before relaxing and in one cell of its face, in CdGeAs₂, CdGeAs₂ at 2.2 Å", "InSe ends, before relaxing and in one cell of its face, in Se, In at 1.3 Å"], "other_endings": [], "bonding": "shortest distance across 3.42 Å (Se–As, the film's atom first); contacts within 1.17 times their covalent radii and 0.7 Å of both atoms' shortest: none", "structure": {"cell_A": [[7.035, 0.0, 0.0], [3.064, 13.498, 0.0], [0.0, 0.0, 60.48]], "symbols": "As Cd Ge As As Cd Ge As As Cd Ge As As Cd Ge As As Cd Ge As As Cd Ge As As Cd Ge As As Cd Ge As As Cd Ge As As Cd Ge As As Cd Ge As As Cd Ge As As Cd Ge As As Cd Ge As As Cd Ge As As Cd Ge As As Cd Ge As As Cd Ge As As Cd Ge As As Cd Ge As As Cd Ge As As Cd Ge As Se In In Se Se In In Se Se In In Se Se In In Se Se In In Se Se In In Se Se In In Se Se In In Se Se In In Se Se In In Se Se In In Se Se In In Se Se In In Se Se In In Se Se In In Se Se In In Se Se In In Se Se In In Se Se In In Se Se In In Se Se In In Se", "substrate_atoms": 88, "positions_from_the_learned_potential_A": [[2.6, 6.12, 6.56], [2.2, 3.68, 7.43], [6.55, 0.16, 7.48], [6.84, 2.53, 6.98], [6.13, 5.86, 8.98], [6.67, 13.47, 9.0], [6.01, 3.42, 9.09], [3.71, 2.6, 9.28], [7.2, 2.64, 11.1], [0.01, 0.01, 11.24], [2.5, 3.36, 11.24], [2.59, 5.81, 11.32], [3.58, 2.43, 13.21], [6.04, 3.37, 13.33], [3.52, 0.0, 13.33], [6.25, 6.0, 13.45], [2.73, 6.0, 15.31], [2.52, 3.37, 15.44], [7.03, 0.0, 15.44], [7.1, 2.43, 15.56], [6.1, 5.81, 17.42], [3.52, 0.0, 17.54], [6.04, 3.37, 17.54], [3.72, 2.63, 17.66], [7.24, 2.63, 19.53], [7.03, 0.0, 19.65], [2.52, 3.37, 19.65], [2.59, 5.81, 19.77], [3.58, 2.43, 21.64], [6.04, 3.37, 21.76], [3.52, 0.0, 21.76], [6.25, 6.0, 21.88], [2.73, 6.01, 23.77], [2.5, 3.38, 23.84], [7.03, 0.02, 23.85], [7.07, 2.46, 23.98], [6.11, 5.83, 25.81], [6.62, 13.43, 26.09], [5.99, 3.39, 25.98], [3.66, 2.58, 26.09], [7.06, 2.87, 28.12], [6.68, 0.22, 27.76], [2.23, 3.79, 27.6], [2.47, 5.91, 28.53], [7.64, 12.87, 6.56], [7.25, 10.42, 7.43], [4.57, 6.91, 7.48], [4.85, 9.28, 6.98], [4.15, 12.61, 8.98], [1.62, 6.72, 9.0], [4.02, 10.17, 9.09], [8.76, 9.35, 9.28], [5.22, 9.39, 11.1], [5.06, 6.76, 11.24], [7.55, 10.11, 11.24], [7.64, 12.56, 11.32], [8.63, 9.18, 13.21], [4.06, 10.12, 13.33], [8.57, 6.75, 13.33], [4.26, 12.75, 13.45], [7.78, 12.75, 15.31], [7.57, 10.12, 15.44], [5.05, 6.75, 15.44], [5.11, 9.18, 15.56], [4.12, 12.56, 17.42], [8.57, 6.75, 17.54], [4.06, 10.12, 17.54], [8.77, 9.38, 17.66], [5.26, 9.38, 19.53], [5.05, 6.75, 19.65], [7.57, 10.12, 19.65], [7.64, 12.56, 19.77], [8.63, 9.18, 21.64], [4.06, 10.12, 21.76], [8.57, 6.75, 21.76], [4.26, 12.75, 21.88], [7.77, 12.75, 23.77], [7.58, 10.11, 23.85], [5.05, 6.78, 23.85], [5.1, 9.22, 23.99], [4.12, 12.59, 25.84], [1.58, 6.65, 26.1], [4.03, 10.15, 26.0], [8.76, 9.31, 26.09], [5.15, 9.61, 28.12], [4.71, 6.98, 27.7], [7.34, 10.54, 27.58], [7.46, 12.65, 28.51], [3.87, 12.38, 53.92], [5.15, 10.48, 52.62], [5.16, 10.48, 49.83], [3.88, 12.38, 48.53], [5.17, 10.5, 45.38], [3.89, 12.4, 44.08], [3.89, 12.39, 41.29], [5.17, 10.5, 39.99], [3.87, 12.39, 36.83], [5.15, 10.5, 35.52], [5.12, 10.5, 32.72], [3.87, 12.41, 31.39], [7.45, 10.45, 53.92], [8.73, 8.55, 52.62], [8.74, 8.55, 49.83], [7.46, 10.45, 48.53], [8.75, 8.57, 45.38], [7.47, 10.47, 44.08], [7.47, 10.47, 41.29], [8.75, 8.57, 39.99], [7.45, 10.46, 36.83], [8.74, 8.56, 35.54], [8.7, 8.54, 32.76], [7.44, 10.44, 31.45], [7.58, 6.59, 53.92], [1.82, 4.69, 52.62], [1.84, 4.7, 49.83], [7.59, 6.59, 48.53], [1.85, 4.72, 45.38], [7.6, 6.61, 44.08], [7.6, 6.61, 41.29], [1.85, 4.71, 39.99], [7.58, 6.6, 36.83], [1.83, 4.71, 35.53], [1.85, 4.72, 32.74], [7.55, 6.6, 31.43], [4.0, 8.52, 53.92], [5.28, 6.62, 52.62], [5.29, 6.63, 49.83], [4.01, 8.52, 48.53], [5.3, 6.65, 45.38], [4.02, 8.54, 44.08], [4.02, 8.54, 41.29], [5.3, 6.64, 39.99], [4.0, 8.53, 36.83], [5.28, 6.63, 35.54], [5.27, 6.63, 32.77], [3.97, 8.51, 31.45], [0.67, 2.73, 53.92], [1.95, 0.84, 52.62], [1.97, 0.84, 49.83], [0.68, 2.74, 48.53], [1.97, 0.86, 45.38], [0.69, 2.76, 44.08], [0.69, 2.75, 41.29], [1.98, 0.86, 39.99], [0.68, 2.75, 36.83], [1.96, 0.85, 35.54], [1.98, 0.83, 32.75], [0.71, 2.73, 31.47], [4.13, 4.66, 53.92], [5.41, 2.76, 52.62], [5.42, 2.77, 49.83], [4.14, 4.66, 48.53], [5.43, 2.79, 45.38], [4.15, 4.68, 44.08], [4.15, 4.68, 41.29], [5.43, 2.78, 39.99], [4.13, 4.67, 36.83], [5.42, 2.78, 35.55], [5.44, 2.79, 32.78], [4.16, 4.67, 31.44], [4.26, 0.81, 53.92], [8.6, 12.4, 52.62], [8.61, 12.41, 49.83], [4.27, 0.81, 48.53], [8.62, 12.43, 45.38], [4.28, 0.83, 44.08], [4.28, 0.82, 41.29], [8.62, 12.43, 39.99], [4.26, 0.82, 36.83], [8.61, 12.42, 35.53], [8.62, 12.41, 32.72], [4.28, 0.85, 31.46]], "relaxed_positions_A": [[2.6, 6.12, 6.56], [2.2, 3.68, 7.43], [6.55, 0.16, 7.48], [6.84, 2.53, 6.98], [6.13, 5.86, 8.98], [6.67, 13.47, 9.0], [6.01, 3.42, 9.09], [3.71, 2.6, 9.28], [7.2, 2.64, 11.1], [0.01, 0.01, 11.24], [2.5, 3.36, 11.24], [2.59, 5.81, 11.32], [3.58, 2.43, 13.21], [6.04, 3.37, 13.33], [3.52, 0.0, 13.33], [6.25, 6.0, 13.45], [2.73, 6.0, 15.31], [2.52, 3.37, 15.44], [7.03, 0.0, 15.44], [7.1, 2.43, 15.56], [6.1, 5.81, 17.42], [3.52, 0.0, 17.54], [6.04, 3.37, 17.54], [3.72, 2.63, 17.66], [7.24, 2.63, 19.53], [7.03, 0.0, 19.65], [2.52, 3.37, 19.65], [2.59, 5.81, 19.77], [3.58, 2.43, 21.64], [6.04, 3.37, 21.76], [3.52, 0.0, 21.76], [6.25, 6.0, 21.88], [2.73, 6.01, 23.75], [2.5, 3.37, 23.84], [7.04, 0.02, 23.85], [7.07, 2.45, 23.98], [6.1, 5.83, 25.81], [6.63, 13.39, 26.08], [6.0, 3.4, 25.96], [3.69, 2.57, 26.09], [7.07, 2.89, 28.08], [6.65, 0.25, 27.73], [2.25, 3.79, 27.56], [2.45, 5.9, 28.52], [7.64, 12.87, 6.56], [7.25, 10.42, 7.43], [4.57, 6.91, 7.48], [4.85, 9.28, 6.98], [4.15, 12.61, 8.98], [1.62, 6.72, 9.0], [4.02, 10.17, 9.09], [8.76, 9.35, 9.28], [5.22, 9.39, 11.1], [5.06, 6.76, 11.24], [7.55, 10.11, 11.24], [7.64, 12.56, 11.32], [8.63, 9.18, 13.21], [4.06, 10.12, 13.33], [8.57, 6.75, 13.33], [4.26, 12.75, 13.45], [7.78, 12.75, 15.31], [7.57, 10.12, 15.44], [5.05, 6.75, 15.44], [5.11, 9.18, 15.56], [4.12, 12.56, 17.42], [8.57, 6.75, 17.54], [4.06, 10.12, 17.54], [8.77, 9.38, 17.66], [5.26, 9.38, 19.53], [5.05, 6.75, 19.65], [7.57, 10.12, 19.65], [7.64, 12.56, 19.77], [8.63, 9.18, 21.64], [4.06, 10.12, 21.76], [8.57, 6.75, 21.76], [4.26, 12.75, 21.88], [7.78, 12.75, 23.76], [7.57, 10.11, 23.86], [5.05, 6.78, 23.84], [5.09, 9.22, 24.0], [4.11, 12.59, 25.84], [1.58, 6.62, 26.09], [4.03, 10.15, 26.0], [8.78, 9.29, 26.1], [5.15, 9.61, 28.09], [4.7, 6.99, 27.7], [7.33, 10.54, 27.55], [7.47, 12.65, 28.51], [3.87, 12.37, 53.93], [5.15, 10.47, 52.63], [5.16, 10.48, 49.84], [3.88, 12.37, 48.54], [5.17, 10.5, 45.39], [3.89, 12.39, 44.09], [3.89, 12.39, 41.3], [5.17, 10.49, 40.0], [3.87, 12.38, 36.84], [5.15, 10.49, 35.53], [5.13, 10.48, 32.73], [3.88, 12.39, 31.4], [7.45, 10.44, 53.93], [8.73, 8.54, 52.63], [8.74, 8.55, 49.84], [7.46, 10.45, 48.54], [8.75, 8.57, 45.39], [7.47, 10.47, 44.09], [7.47, 10.46, 41.3], [8.75, 8.57, 40.0], [7.46, 10.46, 36.84], [8.74, 8.56, 35.55], [8.72, 8.54, 32.78], [7.45, 10.43, 31.46], [7.58, 6.59, 53.93], [1.83, 4.69, 52.63], [1.84, 4.69, 49.84], [7.59, 6.59, 48.54], [1.85, 4.71, 45.39], [7.6, 6.61, 44.09], [7.6, 6.61, 41.3], [1.85, 4.71, 40.0], [7.59, 6.6, 36.84], [1.83, 4.71, 35.54], [1.84, 4.71, 32.75], [7.55, 6.6, 31.47], [4.0, 8.51, 53.93], [5.28, 6.62, 52.63], [5.29, 6.62, 49.84], [4.01, 8.52, 48.54], [5.3, 6.64, 45.39], [4.02, 8.54, 44.09], [4.02, 8.53, 41.3], [5.3, 6.64, 40.0], [4.0, 8.53, 36.84], [5.28, 6.63, 35.55], [5.27, 6.63, 32.78], [3.98, 8.5, 31.46], [0.67, 2.73, 53.93], [1.96, 0.83, 52.63], [1.97, 0.84, 49.84], [0.69, 2.73, 48.54], [1.98, 0.86, 45.39], [0.69, 2.75, 44.09], [0.7, 2.75, 41.3], [1.98, 0.85, 40.0], [0.68, 2.74, 36.84], [1.96, 0.84, 35.55], [1.97, 0.82, 32.77], [0.7, 2.73, 31.49], [4.13, 4.66, 53.93], [5.41, 2.76, 52.63], [5.42, 2.77, 49.84], [4.14, 4.66, 48.54], [5.43, 2.79, 45.39], [4.15, 4.68, 44.09], [4.15, 4.68, 41.3], [5.43, 2.78, 40.0], [4.13, 4.67, 36.84], [5.42, 2.78, 35.56], [5.43, 2.79, 32.79], [4.15, 4.66, 31.47], [4.26, 0.8, 53.93], [8.6, 12.4, 52.63], [8.61, 12.41, 49.84], [4.27, 0.8, 48.54], [8.62, 12.43, 45.39], [4.28, 0.82, 44.09], [4.28, 0.82, 41.3], [8.62, 12.42, 40.0], [4.26, 0.81, 36.84], [8.61, 12.41, 35.53], [8.62, 12.41, 32.73], [4.28, 0.84, 31.48]], "largest_force_eV_per_A": 0.043}, "run_times": ["structure search with the learned potential PET-MAD and D3 (172 atoms): 315 s on 16 vCPUs (AMD EPYC).", "r²SCAN+rVV10 potentials and edges of a bulk crystal in our DFT code, 2 runs (8 atoms): 8 s each on 16 vCPUs (AMD EPYC, Intel Xeon).", "HSE06 band edges of a bulk crystal in our DFT code, 2 runs (8 atoms): 14 to 21 s each on 16 vCPUs (AMD EPYC, Intel Xeon).", "r²SCAN+rVV10 relaxation of a slab in our DFT code, 3 runs (84 to 172 atoms): 102 to 602 s each on 16 vCPUs (AMD EPYC, Intel Xeon).", "r²SCAN+rVV10 single point of a slab in our DFT code, 3 runs (84 to 172 atoms): 132 to 1,121 s each on 16 vCPUs (Intel Xeon)."]}